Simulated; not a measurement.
{"film": "amorphous In–Ga–Zn oxide (In:Ga:Zn = 2:2:1)", "defect": "one added F", "series": "Added F atoms in amorphous In–Ga–Zn oxide (In:Ga:Zn = 2:2:1), from site to site", "method": "Plane-wave PAW DFT in our DFT code, at the one k-point (¼, ¼, ¼) and at the film's own fixed lattice. r²SCAN found the structures, with the middle of a smooth cutoff at 330 eV in the searches and then at 540 eV. HSE06, DD-PBE0 and HISS are single points at those structures, at 510 eV. DD-PBE0 has 1/ε∞ = 0.278 of exact exchange, by the film's calculated ε∞, and HISS is a double range-separated hybrid. An even number of electrons was relaxed without spin, and then tested for a lower magnetic state in r²SCAN, but not in the hybrids. \"HSE06, relaxed\" is no single point, but has each structure converged again in HSE06. At each charge DFT relaxed starting structures about the site. Where a first round of those gave a form of the wanted sort, with an even number of electrons, a learned potential proposed more. The lowest form of that sort was taken, which needn't be the lowest in the cell. Where hops were searched, it then settled, step by step, into any lower minimum that it reaches with its charge kept, either over less than 0.2 eV or, if that minimum is no hop away, by a way no higher than its lowest hop. The film wasn't annealed about it. Only the ion F⁻ was searched, between the film's atoms or in the place of an O that it pushes out. The first starts lay within about 3.5 Å of the chosen O, and were followed wherever they relaxed to. A hop moves the defect by over 1.5 Å, or changes which anions are bonded to each other. It keeps its charge all the way, and in r²SCAN has a barrier back of at least 0.15 eV. Ways on which the charge leaves for a band weren't aimed at, and don't count. A move of under 2.5 Å counts only if the ion both loses a metal and gains one. Changing places with an O was hardly searched. A hop may only cross the void that it's in, and leaving that can take several times as much, so the lowest doesn't show how mobile it is. A hop's barrier is r²SCAN's highest saddle over the start, with no zero-point energy or correction for images. Where it has several, those within 0.1 eV of that one were tested too, and some lower ones, as where its prefactor is large. Its rate adds the waiting time over any of them that lengthens the wait by a quarter or more in some method. An untested one may still be the slowest. A rate is along that one way, and counts no time in any minimum but the start. A hop's end may fall further. A single hop may be undone, so these aren't the activation energies of diffusion. Climbing-image nudged elastic bands (NEBs) ran towards the likeliest neighbouring minima. A saddle was sought at each hump, and any that converged was relaxed down both sides, until saddles, or NEBs with no hump, joined the two ends, or a few rounds had run. The lowest hops found are given, with each sort of end in turn. Rates are from harmonic transition-state theory with quantum modes and no thermal expansion, times Skodje and Truhlar's tunnelling factor for a parabolic barrier. A prefactor is one saddle's rate divided by exp(−barrier/kT), so it includes the zero-point energy, which the barrier leaves out. Every method's rate has r²SCAN's prefactor, in which any other mode within 15 cm⁻¹ of zero counts as 15. The modes are the whole cell's, at the lower cutoff. Structures and charges are r²SCAN's. A way that was still unjoined after a few rounds of NEBs was dropped, unless those put it under every joined hop, in which case more were run. In, Ga and Zn count as bonded to O, F or N within 2.65, 2.35 and 2.5 Å, and to Cl within 0.35 more. Two anions are bonded within 2.1 Å, or 2.3 with Cl. A metal's count of O leaves out an added O₂. Its bond to O is broken or made if it passes that length by 0.15 Å on both sides.", "film's_making": "The film is modelled by 8 cubic, periodic and stoichiometric cells of 168 atoms, with no surface and no hydrogen of their own. A learned potential cooled each from a melt, at 10 K/ps from 1,900 to 700 K, at no pressure. r²SCAN relaxed the cells to zero pressure, though a cube keeps a shear stress of about 1 GPa, and aged them: it put a vacancy (neutral, and +2) or a proton at each O, or a hydride beside each metal atom, relaxed, undid that and relaxed again, and kept any form that was over 0.04 eV lower with no O–O or metal–metal bond. A wider search can still find lower ones. A sputtered or ALD film isn't made so, and its structure may differ.", "known_errors": "At 14 sites of seven such defects in two compositions, r²SCAN's search was repeated with about twice the starts and paths. Two, of F and Cl in an O's place, found lower starts and hadn't ended. Of the others' 14 lowest barriers, eight stayed within 0.05 eV, and six fell, by 3 to 23%, so a lower hop is often missed. Converged again in cells four times as large, in r²SCAN at the lower cutoff, 13 barriers moved by 0.06 eV (root mean square; 4% of their mean), and one of them by about 20%. Another, which moves 26 atoms, didn't converge there. At the same structures, 94 r²SCAN barriers, none of them O₂'s, differed in VASP by 0.05 eV (root mean square; 4% of their mean), and the oxide ion's by 9%. Against the RPA at the same structures, 131 barriers of F, Cl, N₂ and the oxide ion differed by 8% in r²SCAN, 4% in HSE06, 5% in DD-PBE0 and 14% in HISS (root mean squares, over their mean of 1.3 eV). These defects' prefactors weren't tested, and nor was the harmonic approximation.", "lab_check": "We know of no measured barrier or rate that is surely this defect's, so these values are unchecked.", "cell": {"atoms": "In28 Ga28 Zn14 O98", "side_Å": 12.82, "film's_density_g/cm³": 5.88}, "site": "cell 5, site 118, an O that was chosen at random, apart from its cell's others", "charges": [{"charge": "−1", "start": {"it_is": "a fluoride ion", "its_anions": [{"atom": "F", "its_metals_(and_how_many_O_each_has)": "Zn at 2.00 Å (3 O), In at 2.20 Å (5 O), In at 2.47 Å (5 O)", "Bader_charge_e": -0.8}]}, "search": "63 relaxations at neighbouring places, 41 NEBs and 33 saddles, some of which may be the same", "hops": [{"hop": "F moves to another place", "its_move_Å": 2.9, "its_metals": {"kept": "none", "lost": "In2Zn", "gained": "InGaZn"}, "saddles_on_the_way": 4, "film's_change": {"furthest_move": "F by 2.90 Å", "move_over_0.5_Å": "1 F, 2 O and 1 Zn", "bonds_broken": "3 In–O, 1 Ga–O and 2 Zn–O", "bonds_made": "2 In–O, 1 Ga–O and 1 Zn–O"}, "saddle": {"its_unstable_mode_moves_most": "F", "its_anions": [{"atom": "F", "its_metals_(and_how_many_O_each_has)": "Zn at 2.08 Å (4 O), Zn at 2.20 Å (4 O)", "Bader_charge_e": -0.82}], "atoms_within_3.5_Å_of_the_moving_F_xyz": "F 0.00 0.00 0.00; Zn -1.78 -1.08 0.10; Zn -0.92 0.74 -1.85; O 0.84 0.23 -2.49; In 1.66 -1.48 -1.54; O -0.79 -2.30 -1.28; O 1.42 0.00 2.36; O -2.02 -0.14 1.89; O -2.68 0.15 -1.14; In -0.26 1.10 2.75; O 2.63 -1.36 0.44; O -1.40 2.54 -1.13; Ga 1.59 -1.86 2.13; In 3.01 0.65 1.11; O 3.03 1.47 -0.79; Zn 1.80 1.96 -2.23", "imaginary_wavenumber_cm⁻¹": 47}, "end": {"it_is": "a fluoride ion", "its_anions": [{"atom": "F", "its_metals_(and_how_many_O_each_has)": "Ga at 1.95 Å (4 O), Zn at 2.07 Å (4 O), In at 2.52 Å (5 O)", "Bader_charge_e": -0.81}]}, "end_over_the_start_eV": {"r²SCAN": 1.31, "HSE06": 1.36, "DD-PBE0": 1.39, "HISS": 1.52, "HSE06, relaxed": 1.38}, "barrier_eV": {"r²SCAN": 1.57, "HSE06": 1.67, "DD-PBE0": 1.73, "HISS": 1.99, "HSE06, relaxed": 1.7}, "barrier's_range_across_methods": {"eV": 0.42, "percent_of_their_mean": 24}, "zero-point_change_eV": -0.09, "rates": {"100 °C": {"prefactor_THz": 50.0, "log10_of_the_rate_per_second": {"r²SCAN": -7.5, "HSE06": -8.9, "DD-PBE0": -9.7, "HISS": -13.2, "HSE06, relaxed": -9.2}, "range_in_decades": 5.7}, "250 °C": {"prefactor_THz": 34.0, "log10_of_the_rate_per_second": {"r²SCAN": -1.6, "HSE06": -2.6, "DD-PBE0": -3.2, "HISS": -5.6, "HSE06, relaxed": -2.8}, "range_in_decades": 4.0}, "400 °C": {"prefactor_THz": 28.0, "log10_of_the_rate_per_second": {"r²SCAN": 1.7, "HSE06": 0.9, "DD-PBE0": 0.5, "HISS": -1.4, "HSE06, relaxed": 0.8}, "range_in_decades": 3.1}}}, {"hop": "F moves to another place", "its_move_Å": 2.09, "its_metals": {"kept": "none", "lost": "In2Zn", "gained": "GaZn2"}, "saddles_on_the_way": 3, "at_the_highest": "a rearrangement on the way", "film's_change": {"furthest_move": "F by 2.09 Å", "move_over_0.5_Å": "1 F and 2 O", "bonds_broken": "2 Zn–O", "bonds_made": "1 In–O and 1 Ga–O"}, "saddle": {"its_unstable_mode_moves_most": "Ga", "its_anions": [{"atom": "F", "its_metals_(and_how_many_O_each_has)": "Zn at 1.95 Å (3 O), Zn at 2.09 Å (3 O), Ga at 2.14 Å (4 O)", "Bader_charge_e": -0.79}], "moving_O's_metals": "Zn at 1.90 Å (4 O), In at 2.12 Å (5 O), In at 2.26 Å (5 O)", "atoms_within_3.5_Å_of_the_moving_O_xyz": "O 0.00 0.00 0.00; Zn -1.63 0.84 0.51; In 0.26 -2.10 0.02; In 1.92 0.29 -1.16; Ga 1.71 0.08 2.16; O 1.60 -1.73 1.60; O 1.75 -1.73 -1.46; O 0.97 1.75 -2.34; O 2.95 0.53 0.70; O -2.05 -2.44 0.34; Zn -0.79 2.45 -1.92; O -2.24 2.20 -0.76; O 1.46 1.98 2.19; O -1.78 1.86 2.19; O 0.29 -0.30 3.39", "imaginary_wavenumber_cm⁻¹": 94}, "end": {"it_is": "a fluoride ion", "its_anions": [{"atom": "F", "its_metals_(and_how_many_O_each_has)": "Zn at 1.94 Å (3 O), Zn at 2.07 Å (3 O), Ga at 2.10 Å (4 O)", "Bader_charge_e": -0.79}]}, "end_over_the_start_eV": {"r²SCAN": 1.15, "HSE06": 1.07, "DD-PBE0": 1.06, "HISS": 1.06, "HSE06, relaxed": 1.07}, "barrier_eV": {"r²SCAN": 1.66, "HSE06": 1.64, "DD-PBE0": 1.66, "HISS": 1.75, "HSE06, relaxed": 1.63}, "barrier's_range_across_methods": {"eV": 0.11, "percent_of_their_mean": 7}, "zero-point_change_eV": 0.0, "rates": {"100 °C": {"prefactor_THz": 1.6, "log10_of_the_rate_per_second": {"r²SCAN": -10.2, "HSE06": -10.0, "DD-PBE0": -10.2, "HISS": -11.4, "HSE06, relaxed": -9.9}, "range_in_decades": 1.5}, "250 °C": {"prefactor_THz": 1.6, "log10_of_the_rate_per_second": {"r²SCAN": -3.8, "HSE06": -3.6, "DD-PBE0": -3.8, "HISS": -4.6, "HSE06, relaxed": -3.5}, "range_in_decades": 1.1}, "400 °C": {"prefactor_THz": 1.6, "log10_of_the_rate_per_second": {"r²SCAN": -0.2, "HSE06": -0.1, "DD-PBE0": -0.2, "HISS": -0.9, "HSE06, relaxed": 0.0}, "range_in_decades": 0.8}}}], "barriers_of_the_other_hops_that_were_found,_in_r²SCAN_at_the_lower_cutoff_eV": [1.91, 2.26, 2.6, 2.65], "notes": ["While its hops were searched, it settled 0.42 eV under the first search's lowest form, in r²SCAN, and they start from there.", "r²SCAN's search also met a minimum 0.19 eV under the start, with the defect 5.4 Å away and 8 of the atoms moved by over 0.5 Å."]}], "note_on_the_runs": "A run of rough relaxations has up to four, with the time of all and the steps of the longest.", "run_times": ["rough r²SCAN relaxations of a search, in our DFT code, 18 runs (169 atoms): 144 to 2,273 s each on 4 vCPUs (AMD EPYC, Intel Xeon).", "rough r²SCAN bands, with their saddles and descents, in our DFT code, 41 runs (169 atoms): 275 to 7,394 s each on 4 vCPUs (AMD EPYC, Intel Xeon).", "r²SCAN saddle search and single point, in our DFT code, 2 runs (169 atoms): 254 to 268 s each on 8 vCPUs (AMD EPYC).", "single points in HSE06, DD-PBE0, HISS, with the search for lower states, in our DFT code, 4 runs (169 atoms): 39 to 81 s each on one H100.", "HSE06 saddle search and single point, in our DFT code, 2 runs (169 atoms): 41 to 42 s each on one H100.", "r²SCAN relaxation and single point, in our DFT code, 2 runs (169 atoms): 217 to 251 s each on 8 vCPUs (AMD EPYC).", "HSE06 relaxation and single point, in our DFT code, 2 runs (169 atoms): 25 s each on one H100.", "the whole cell's rough r²SCAN force constants, by finite differences, in our DFT code, 3 runs (169 atoms): 202 to 259 s each on one H100."]}